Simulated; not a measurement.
{"material": "I4/mmm Ca₄As₂O(001) on Pm-3m Mg₃NF₃(100)", "family": "junctions of semiconductors and insulators", "design": {"substrate": "Mg3NF3", "film": "Ca4As2O", "fit": 1}, "method": "One abrupt interface between two stoichiometric slabs in vacuum, at 0 K, with the film strained to the substrate. Indices are on the axes of each space group's standard setting. Each crystal was relaxed beforehand in r²SCAN+rVV10 in VASP. The learned potential PET-MAD ranked its faces and endings, and with D3 chose the arrangement, and but for magnetic metals and some other magnets set the film's thinning and inner displacements and each slab's far face, which DFT holds as they are. r²SCAN+rVV10 in our DFT code (PAW, 480 eV, dipole correction) relaxed up to 6 Å on each side of the interface, and the same atoms of each slab alone, for up to three pairs of endings. The values are those of the pair with the highest work of separation less the cost of its two cuts, which is the potential's less what the bare slabs gain in DFT. Band edges are those of the unstrained bulk crystals in HSE06, plus any spin–orbit shift from r²SCAN in VASP, lined up by the atoms' potentials in each slab's middle, and followed to the interface along any field there.", "check_against_measurements": {"summary": "The valence offsets were compared with published measurements on 103 pairs, whatever face was measured, and the conduction offsets on 40, many of them derived from measured gaps. They were 0.91 and 0.93 eV off (root mean square). Half of the valence offsets were within 0.38 eV, but 19 missed by over 1 eV, and the worst by 3.9 eV. Sorted afterwards, those with a face that is said to be made neutral by a partly filled plane, or with a warning of a field, did no better than predicting no change, and those with a gap of over 6 eV were about 1.2 eV off. The work and the dipole are unchecked. About a fifth of the library was added after this comparison: most of its magnets, ordered alloys and semimetals, every crystal of over 24 atoms, and those with Pr, Nd or a noble gas.", "properties": {"valence offset": {"bar": "missed, with a mean error in a change of 0.92 eV, against a bar of 0.35 and 1.76 for predicting no change", "least_change_taken_as_resolved": "0.95 eV"}, "conduction offset": {"bar": "missed, with a mean error in a change of 0.70 eV, against a bar of 0.35 and 1.42 for predicting no change", "least_change_taken_as_resolved": "0.95 eV"}}}, "known_limit": "Our DFT code often warns that a k-mesh, which is shifted off Γ, lacks the crystal's symmetry. For 107 bulk crystals with that warning, the HSE06 gaps were within 0.1 eV of VASP's. Its effect on the slabs is untested.", "warnings": ["Nothing tests how far the two crystals would react in time, or whether this interface could be grown. Other faces, endings or oxygen contents can give very different values."], "caution": "Some of these results are doubtful; see the notes after them.", "substrate": {"formula": "Mg3NF3", "space_group": "Pm-3m", "lattice_lengths_A": [4.181, 4.181, 4.181], "face": "(100)", "cells_in_the_ending": 1, "outer_planes_before_relaxing": "MgF₂, Mg₂NF at 2.1 Å", "on_the_relaxed_bare_face": "each element's outermost atom lies at a depth of 0.0 Å for F, 0.1 Å for Mg and 2.1 Å for N", "hse06_gap_eV": 5.48, "r2scan_rvv10_gap_without_spin_orbit_coupling_eV": 4.52, "spin_orbit_coupling_included": false, "bare_ionisation_energy_eV": 5.32, "bare_electron_affinity_eV": -0.16}, "film": {"formula": "Ca4As2O", "space_group": "I4/mmm", "lattice_lengths_A": [4.53, 4.53, 15.358], "face": "(001)", "cells_in_the_ending": 1, "outer_planes_before_relaxing": "Ca, As at 0.5 Å, Ca₂O at 2.6 Å", "on_the_relaxed_bare_face": "each element's outermost atom lies at a depth of 0.0 Å for Ca, 0.4 Å for As and 2.4 Å for O", "note": "The lattice lengths are the unstrained crystal's, and the bare levels the strained film's.", "hse06_gap_eV": 1.86, "r2scan_rvv10_gap_without_spin_orbit_coupling_eV": 1.55, "spin_orbit_coupling_included": true, "bare_ionisation_energy_eV": 4.14, "bare_electron_affinity_eV": 2.28}, "fit": "4 cells of Ca₄As₂O(001) on 5 of Mg₃NF₃(100), with [100] along [012], in 87.4 Å² and 259 atoms; the film is strained by +3.2% and +3.2% in the plane and −1.3% along its normal", "values": {"valence_offset_eV": 2.29, "conduction_offset_eV": -1.33, "work_of_separation_J_per_m2": 0.72, "shortest_distance_across_A": 2.29, "interface_dipole_eV": 1.11, "alignment": "straddling (type I), with the lower conduction edge in Ca₄As₂O and the higher valence edge in Ca₄As₂O"}, "standard_errors": {"work_of_separation_J_per_m2": 0.01, "valence_offset_eV": 0.34, "conduction_offset_eV": 0.34, "interface_dipole_eV": 0.7, "shortest_distance_across_A": 0.08}, "definitions": {"valence_offset_eV": "The film's valence edge less the substrate's.", "conduction_offset_eV": "The film's conduction edge less the substrate's.", "work_of_separation_J_per_m2": "The energy to part the interface into two relaxed slabs, with the film still strained.", "shortest_distance_across_A": "The shortest distance between an atom of the substrate and one of the film.", "interface_dipole_eV": "How far joining raises the film's levels against the substrate's, from where a common vacuum level puts them.", "standard_errors": "Rough allowances for tied endings, a field in a slab, charge in r²SCAN's bands or a semimetal's gap on the k-mesh. They aren't statistical, and leave out the method's own error."}, "search": ["the learned potential PET-MAD, with D3's dispersion, relaxed 32 placings of 2 pairs of endings, and has a work of separation of 0.82 J/m² for this one", "Mg₃NF₃ ends, before relaxing and in one cell of its face, in MgF₂, Mg₂NF at 2.1 Å", "Ca₄As₂O ends, before relaxing and in one cell of its face, in Ca, As at 0.5 Å, Ca₂O at 2.6 Å"], "other_endings": ["in the same DFT with Mg₃NF₃ ending in Mg₂NF, MgF₂ at 2.1 Å, which ranks 0.02 J/m² behind: valence offset +1.60 eV, conduction offset −2.02 eV, dipole −0.29 eV and work of separation 0.70 J/m², with a bare ionisation energy of 6.04 eV for Mg₃NF₃ and Ca–F nearest across (its joined cell's furthest atom, of F, moved 0.64 Å)", "another pair of endings ties with the first, in this ranking or in the potential's alone, so its values could have come first"], "bonding": "shortest distance across 2.29 Å (Ca–F, the film's atom first); contacts within 1.17 times their covalent radii and 0.7 Å of both atoms' shortest: Ca–F 8.0 per nm² at 2.29–2.48 Å, As–Mg 3.4 per nm² at 2.75–3.04 Å, Ca–Mg 1.1 per nm² at 3.01 Å", "structure": {"cell_A": [[4.181, 8.362, 0.0], [-8.362, 4.181, 0.0], [0.0, 0.0, 56.0]], "symbols": "Mg Mg N F Mg F F Mg Mg N F Mg F F Mg Mg N F Mg F F Mg Mg N F Mg F F Mg Mg N F Mg F F Mg Mg N F Mg F F Mg Mg N F Mg F F Mg Mg N F Mg F F Mg Mg N F Mg F F Mg Mg N F Mg F F Mg Mg N F Mg F F Mg Mg N F Mg F F Mg Mg N F Mg F F Mg Mg N F Mg F F Mg Mg N F Mg F F Mg Mg N F Mg F F Mg Mg N F Mg F F Mg Mg N F Mg F F Mg Mg N F Mg F F Mg Mg N F Mg F F Mg Mg N F Mg F F Mg Mg N F Mg F F Mg Mg N F Mg F F Mg Mg N F Mg F F Mg Mg N F Mg F F Ca As Ca Ca O As Ca Ca As Ca Ca O As Ca Ca As Ca Ca O As Ca Ca As Ca Ca O As Ca Ca As Ca Ca O As Ca Ca As Ca Ca O As Ca Ca As Ca Ca O As Ca Ca As Ca Ca O As Ca Ca As Ca Ca O As Ca Ca As Ca Ca O As Ca Ca As Ca Ca O As Ca Ca As Ca Ca O As Ca", "substrate_atoms": 175, "positions_from_the_learned_potential_A": [[-4.19, 6.27, 7.41], [-2.1, 4.18, 7.41], [-2.1, 6.27, 7.45], [-4.19, 4.18, 7.2], [-2.09, 6.27, 9.54], [-2.1, 4.18, 9.55], [-4.18, 6.27, 9.54], [-4.18, 6.27, 11.64], [-2.09, 4.18, 11.64], [-2.09, 6.27, 11.65], [-4.18, 4.18, 11.65], [-2.09, 6.27, 13.74], [-2.09, 4.18, 13.74], [-4.18, 6.27, 13.74], [-4.18, 6.27, 15.83], [-2.09, 4.18, 15.83], [-2.09, 6.27, 15.83], [-4.18, 4.18, 15.83], [-2.09, 6.27, 17.92], [-2.09, 4.18, 17.92], [-4.18, 6.27, 17.92], [-4.18, 6.27, 20.01], [-2.09, 4.18, 20.01], [-2.09, 6.27, 20.01], [-4.18, 4.18, 20.01], [-2.08, 6.29, 22.11], [-2.1, 4.2, 22.09], [-4.18, 6.28, 22.12], [-4.22, 6.3, 24.19], [-2.09, 4.18, 24.14], [-2.12, 6.25, 24.24], [-4.19, 4.19, 24.26], [-2.34, 6.07, 26.34], [-2.03, 4.07, 26.21], [-4.35, 6.5, 26.27], [-4.19, 10.45, 7.41], [-2.1, 8.36, 7.41], [-2.1, 10.45, 7.45], [-4.19, 8.36, 7.2], [-2.09, 10.45, 9.54], [-2.1, 8.36, 9.55], [-4.18, 10.45, 9.54], [-4.18, 10.45, 11.64], [-2.09, 8.36, 11.64], [-2.09, 10.45, 11.65], [-4.18, 8.36, 11.65], [-2.09, 10.45, 13.74], [-2.09, 8.36, 13.74], [-4.18, 10.45, 13.74], [-4.18, 10.45, 15.83], [-2.09, 8.36, 15.83], [-2.09, 10.45, 15.83], [-4.18, 8.36, 15.83], [-2.09, 10.45, 17.92], [-2.09, 8.36, 17.92], [-4.18, 10.45, 17.92], [-4.18, 10.45, 20.01], [-2.09, 8.36, 20.01], [-2.09, 10.45, 20.01], [-4.18, 8.36, 20.01], [-2.1, 10.46, 22.13], [-2.09, 8.37, 22.15], [-4.17, 10.45, 22.17], [-4.15, 10.45, 24.3], [-2.1, 8.33, 24.26], [-2.03, 10.44, 24.34], [-4.18, 8.39, 24.19], [-1.89, 10.26, 26.45], [-2.32, 8.2, 26.35], [-4.08, 10.32, 26.41], [-0.01, 2.09, 7.41], [-6.28, 4.18, 7.41], [-6.28, 6.27, 7.45], [4.18, 8.36, 7.2], [-6.28, 6.27, 9.54], [-6.28, 4.18, 9.55], [-0.0, 2.09, 9.54], [-0.0, 2.09, 11.64], [-6.27, 4.18, 11.64], [-6.27, 6.27, 11.65], [4.18, 8.36, 11.65], [-6.27, 6.27, 13.74], [-6.27, 4.18, 13.74], [0.0, 2.09, 13.74], [0.0, 2.09, 15.83], [-6.27, 4.18, 15.83], [-6.27, 6.27, 15.83], [0.0, 0.0, 15.83], [-6.27, 6.27, 17.92], [-6.27, 4.18, 17.92], [0.0, 2.09, 17.92], [0.0, 2.09, 20.01], [-6.27, 4.18, 20.01], [-6.27, 6.27, 20.01], [0.0, 0.0, 20.01], [-6.25, 6.27, 22.11], [-6.26, 4.17, 22.15], [0.02, 2.09, 22.07], [0.02, 2.09, 24.08], [-6.27, 4.19, 24.32], [-6.28, 6.29, 24.22], [-4.15, 12.52, 24.18], [-6.44, 6.39, 26.34], [-6.37, 4.28, 26.55], [-0.02, 2.02, 26.08], [-0.01, 6.27, 7.41], [2.09, 4.18, 7.41], [2.08, 6.27, 7.45], [-0.0, 4.18, 7.2], [2.09, 6.27, 9.54], [2.09, 4.18, 9.55], [-0.0, 6.27, 9.54], [-0.0, 6.27, 11.64], [-6.27, 8.36, 11.64], [2.09, 6.27, 11.65], [-0.0, 4.18, 11.65], [2.09, 6.27, 13.74], [2.09, 4.18, 13.74], [0.0, 6.27, 13.74], [0.0, 6.27, 15.83], [2.09, 4.18, 15.83], [2.09, 6.27, 15.83], [0.0, 4.18, 15.83], [2.09, 6.27, 17.92], [2.09, 4.18, 17.92], [0.0, 6.27, 17.92], [0.0, 6.27, 20.01], [2.09, 4.18, 20.01], [2.09, 6.27, 20.01], [0.0, 4.18, 20.01], [2.09, 6.26, 22.13], [2.09, 4.2, 22.13], [0.0, 6.28, 22.15], [-0.02, 6.27, 24.32], [2.1, 4.22, 24.25], [2.09, 6.3, 24.29], [0.01, 4.2, 24.2], [2.16, 6.51, 26.43], [-6.11, 8.47, 26.39], [-0.13, 6.25, 26.52], [-0.01, 10.45, 7.41], [2.09, 8.36, 7.41], [-2.1, 2.09, 7.45], [-0.0, 8.36, 7.2], [-2.09, 2.09, 9.54], [2.09, 8.36, 9.55], [-0.0, 10.45, 9.54], [-0.0, 10.45, 11.64], [2.09, 8.36, 11.64], [-2.09, 2.09, 11.65], [-0.0, 8.36, 11.65], [-2.09, 2.09, 13.74], [2.09, 8.36, 13.74], [-0.0, 10.45, 13.74], [-0.0, 10.45, 15.83], [2.09, 8.36, 15.83], [-2.09, 2.09, 15.83], [0.0, 8.36, 15.83], [-2.09, 2.09, 17.92], [2.09, 8.36, 17.92], [-0.0, 10.45, 17.92], [-0.0, 10.45, 20.01], [2.09, 8.36, 20.01], [-2.09, 2.09, 20.01], [0.0, 8.36, 20.01], [-2.11, 2.09, 22.05], [2.08, 8.34, 22.1], [-0.03, 10.45, 22.11], [-4.16, 2.09, 24.17], [2.1, 8.36, 24.15], [-2.09, 2.09, 24.07], [-0.02, 8.35, 24.27], [-1.93, 2.09, 26.05], [2.15, 8.5, 26.17], [-3.9, 2.13, 26.48], [-4.76, 8.37, 48.8], [-1.62, 9.4, 48.41], [-2.67, 7.32, 46.34], [-3.71, 10.45, 46.34], [-4.76, 8.36, 46.39], [-1.62, 9.41, 44.29], [-4.76, 8.36, 43.76], [-1.62, 9.41, 41.36], [-4.76, 8.36, 40.83], [-3.71, 10.45, 38.77], [-2.67, 7.32, 38.77], [-1.62, 9.41, 38.77], [-2.67, 2.09, 36.71], [-1.62, 9.41, 36.18], [-4.76, 8.36, 33.78], [-1.62, 9.41, 33.25], [-2.63, 7.38, 31.16], [-3.79, 10.43, 31.23], [-4.71, 8.33, 31.47], [-1.71, 9.71, 29.14], [-3.12, 2.4, 28.79], [-6.85, 4.19, 48.8], [-3.71, 5.22, 48.41], [-4.76, 3.14, 46.34], [-5.8, 6.27, 46.34], [-6.85, 4.18, 46.39], [-3.71, 5.23, 44.29], [-6.85, 4.18, 43.76], [-3.71, 5.23, 41.36], [-6.85, 4.18, 40.83], [-5.8, 6.27, 38.77], [-4.76, 3.14, 38.77], [-3.71, 5.23, 38.77], [-0.58, 6.27, 36.71], [-3.71, 5.23, 36.18], [-6.85, 4.18, 33.78], [-3.71, 5.23, 33.25], [-4.85, 3.15, 31.34], [-5.71, 6.29, 31.09], [-6.89, 4.21, 31.2], [-3.38, 5.41, 29.06], [-0.26, 5.9, 28.77], [-0.58, 6.28, 48.8], [2.56, 7.31, 48.41], [1.51, 5.23, 46.34], [0.47, 8.36, 46.34], [-0.58, 6.27, 46.39], [2.56, 7.32, 44.29], [-0.58, 6.27, 43.76], [2.56, 7.32, 41.36], [-0.57, 6.27, 40.83], [0.47, 8.36, 38.77], [1.51, 5.23, 38.77], [2.56, 7.32, 38.77], [-6.85, 4.18, 36.71], [2.56, 7.32, 36.18], [-0.58, 6.27, 33.78], [2.56, 7.32, 33.25], [1.59, 5.12, 31.26], [0.52, 8.32, 31.17], [-0.51, 6.24, 31.19], [2.49, 7.13, 29.12], [-7.16, 4.14, 28.71], [-2.67, 2.1, 48.8], [0.47, 3.13, 48.41], [-0.58, 1.05, 46.34], [-1.62, 4.18, 46.34], [-2.67, 2.09, 46.39], [0.47, 3.13, 44.29], [-2.67, 2.09, 43.76], [0.47, 3.14, 41.36], [-2.67, 2.09, 40.83], [-1.62, 4.18, 38.77], [-0.58, 1.05, 38.77], [0.47, 3.14, 38.77], [-4.76, 8.36, 36.71], [0.47, 3.14, 36.18], [-2.67, 2.09, 33.78], [0.47, 3.14, 33.25], [-0.58, 1.11, 31.19], [-1.63, 4.2, 31.27], [-2.74, 2.13, 31.11], [0.6, 2.95, 29.07], [-4.25, 8.38, 27.87]], "relaxed_positions_A": [[-4.19, 6.27, 7.41], [-2.1, 4.18, 7.41], [-2.1, 6.27, 7.45], [-4.19, 4.18, 7.2], [-2.09, 6.27, 9.54], [-2.1, 4.18, 9.55], [-4.18, 6.27, 9.54], [-4.18, 6.27, 11.64], [-2.09, 4.18, 11.64], [-2.09, 6.27, 11.65], [-4.18, 4.18, 11.65], [-2.09, 6.27, 13.74], [-2.09, 4.18, 13.74], [-4.18, 6.27, 13.74], [-4.18, 6.27, 15.83], [-2.09, 4.18, 15.83], [-2.09, 6.27, 15.83], [-4.18, 4.18, 15.83], [-2.09, 6.27, 17.92], [-2.09, 4.18, 17.92], [-4.18, 6.27, 17.92], [-4.18, 6.27, 20.01], [-2.09, 4.18, 20.01], [-2.09, 6.27, 20.01], [-4.18, 4.18, 20.01], [-2.07, 6.28, 22.12], [-2.09, 4.19, 22.08], [-4.18, 6.27, 22.1], [-4.21, 6.29, 24.18], [-2.08, 4.17, 24.14], [-2.12, 6.24, 24.23], [-4.19, 4.18, 24.26], [-2.33, 6.06, 26.32], [-2.05, 4.07, 26.2], [-4.33, 6.49, 26.24], [-4.19, 10.45, 7.41], [-2.1, 8.36, 7.41], [-2.1, 10.45, 7.45], [-4.19, 8.36, 7.2], [-2.09, 10.45, 9.54], [-2.1, 8.36, 9.55], [-4.18, 10.45, 9.54], [-4.18, 10.45, 11.64], [-2.09, 8.36, 11.64], [-2.09, 10.45, 11.65], [-4.18, 8.36, 11.65], [-2.09, 10.45, 13.74], [-2.09, 8.36, 13.74], [-4.18, 10.45, 13.74], [-4.18, 10.45, 15.83], [-2.09, 8.36, 15.83], [-2.09, 10.45, 15.83], [-4.18, 8.36, 15.83], [-2.09, 10.45, 17.92], [-2.09, 8.36, 17.92], [-4.18, 10.45, 17.92], [-4.18, 10.45, 20.01], [-2.09, 8.36, 20.01], [-2.09, 10.45, 20.01], [-4.18, 8.36, 20.01], [-2.09, 10.46, 22.15], [-2.08, 8.37, 22.15], [-4.17, 10.45, 22.16], [-4.15, 10.45, 24.31], [-2.1, 8.33, 24.26], [-2.03, 10.44, 24.33], [-4.18, 8.39, 24.17], [-1.86, 10.27, 26.46], [-2.32, 8.21, 26.33], [-4.1, 10.31, 26.4], [-0.01, 2.09, 7.41], [-6.28, 4.18, 7.41], [-6.28, 6.27, 7.45], [4.18, 8.36, 7.2], [-6.28, 6.27, 9.54], [-6.28, 4.18, 9.55], [-0.0, 2.09, 9.54], [-0.0, 2.09, 11.64], [-6.27, 4.18, 11.64], [-6.27, 6.27, 11.65], [4.18, 8.36, 11.65], [-6.27, 6.27, 13.74], [-6.27, 4.18, 13.74], [0.0, 2.09, 13.74], [0.0, 2.09, 15.83], [-6.27, 4.18, 15.83], [-6.27, 6.27, 15.83], [0.0, 0.0, 15.83], [-6.27, 6.27, 17.92], [-6.27, 4.18, 17.92], [0.0, 2.09, 17.92], [0.0, 2.09, 20.01], [-6.27, 4.18, 20.01], [-6.27, 6.27, 20.01], [0.0, 0.0, 20.01], [-6.25, 6.26, 22.11], [-6.26, 4.16, 22.14], [0.02, 2.09, 22.07], [0.03, 2.08, 24.09], [-6.26, 4.18, 24.33], [-6.27, 6.28, 24.21], [-4.15, 12.51, 24.17], [-6.41, 6.38, 26.32], [-6.39, 4.26, 26.53], [0.01, 2.02, 26.09], [-0.01, 6.27, 7.41], [2.09, 4.18, 7.41], [2.08, 6.27, 7.45], [-0.0, 4.18, 7.2], [2.09, 6.27, 9.54], [2.09, 4.18, 9.55], [-0.0, 6.27, 9.54], [-0.0, 6.27, 11.64], [-6.27, 8.36, 11.64], [2.09, 6.27, 11.65], [-0.0, 4.18, 11.65], [2.09, 6.27, 13.74], [2.09, 4.18, 13.74], [0.0, 6.27, 13.74], [0.0, 6.27, 15.83], [2.09, 4.18, 15.83], [2.09, 6.27, 15.83], [0.0, 4.18, 15.83], [2.09, 6.27, 17.92], [2.09, 4.18, 17.92], [0.0, 6.27, 17.92], [0.0, 6.27, 20.01], [2.09, 4.18, 20.01], [2.09, 6.27, 20.01], [0.0, 4.18, 20.01], [2.09, 6.26, 22.14], [2.09, 4.19, 22.13], [0.01, 6.28, 22.14], [-0.02, 6.26, 24.34], [2.1, 4.21, 24.26], [2.09, 6.29, 24.3], [0.02, 4.19, 24.2], [2.18, 6.51, 26.45], [-6.09, 8.43, 26.39], [-0.18, 6.25, 26.51], [-0.01, 10.45, 7.41], [2.09, 8.36, 7.41], [-2.1, 2.09, 7.45], [-0.0, 8.36, 7.2], [-2.09, 2.09, 9.54], [2.09, 8.36, 9.55], [-0.0, 10.45, 9.54], [-0.0, 10.45, 11.64], [2.09, 8.36, 11.64], [-2.09, 2.09, 11.65], [-0.0, 8.36, 11.65], [-2.09, 2.09, 13.74], [2.09, 8.36, 13.74], [0.0, 10.45, 13.74], [0.0, 10.45, 15.83], [2.09, 8.36, 15.83], [-2.09, 2.09, 15.83], [0.0, 8.36, 15.83], [-2.09, 2.09, 17.92], [2.09, 8.36, 17.92], [0.0, 10.45, 17.92], [0.0, 10.45, 20.01], [2.09, 8.36, 20.01], [-2.09, 2.09, 20.01], [0.0, 8.36, 20.01], [-2.1, 2.09, 22.06], [2.09, 8.34, 22.1], [-0.02, 10.45, 22.11], [-4.15, 2.09, 24.19], [2.1, 8.36, 24.16], [-2.08, 2.09, 24.08], [-0.01, 8.35, 24.27], [-1.9, 2.09, 26.08], [2.16, 8.49, 26.17], [-3.9, 2.11, 26.48], [-4.83, 8.39, 48.82], [-1.69, 9.42, 48.43], [-2.74, 7.34, 46.36], [-3.78, 10.47, 46.36], [-4.83, 8.38, 46.41], [-1.69, 9.43, 44.31], [-4.83, 8.38, 43.78], [-1.69, 9.43, 41.37], [-4.82, 8.38, 40.85], [-3.78, 10.47, 38.79], [-2.74, 7.34, 38.79], [-1.69, 9.43, 38.78], [-2.74, 2.11, 36.73], [-1.69, 9.43, 36.2], [-4.83, 8.38, 33.79], [-1.69, 9.43, 33.27], [-2.71, 7.38, 31.18], [-3.84, 10.44, 31.23], [-4.79, 8.35, 31.48], [-1.74, 9.71, 29.15], [-3.13, 2.42, 28.8], [-6.92, 4.21, 48.82], [-3.78, 5.24, 48.43], [-4.83, 3.16, 46.36], [-5.87, 6.29, 46.36], [-6.92, 4.2, 46.41], [-3.78, 5.24, 44.31], [-6.92, 4.2, 43.78], [-3.78, 5.25, 41.37], [-6.91, 4.2, 40.85], [-5.87, 6.29, 38.79], [-4.83, 3.16, 38.79], [-3.78, 5.25, 38.78], [-0.65, 6.29, 36.73], [-3.78, 5.25, 36.2], [-6.92, 4.2, 33.79], [-3.78, 5.25, 33.27], [-4.91, 3.17, 31.34], [-5.8, 6.32, 31.06], [-6.96, 4.22, 31.19], [-3.46, 5.44, 29.07], [-0.34, 5.94, 28.78], [-0.65, 6.3, 48.82], [2.49, 7.33, 48.43], [1.44, 5.25, 46.36], [0.4, 8.38, 46.36], [-0.65, 6.29, 46.41], [2.49, 7.34, 44.31], [-0.65, 6.29, 43.78], [2.49, 7.34, 41.37], [-0.64, 6.29, 40.85], [0.4, 8.38, 38.79], [1.45, 5.25, 38.79], [2.49, 7.34, 38.78], [-6.92, 4.2, 36.73], [2.49, 7.34, 36.2], [-0.65, 6.29, 33.79], [2.49, 7.34, 33.27], [1.52, 5.15, 31.26], [0.44, 8.35, 31.18], [-0.58, 6.27, 31.22], [2.44, 7.14, 29.13], [-7.26, 4.13, 28.7], [-2.74, 2.12, 48.82], [0.4, 3.15, 48.43], [-0.65, 1.06, 46.36], [-1.69, 4.2, 46.36], [-2.74, 2.11, 46.41], [0.4, 3.15, 44.31], [-2.74, 2.11, 43.78], [0.4, 3.16, 41.37], [-2.73, 2.11, 40.85], [-1.69, 4.2, 38.79], [-0.64, 1.07, 38.79], [0.4, 3.16, 38.78], [-4.83, 8.38, 36.73], [0.4, 3.16, 36.2], [-2.74, 2.11, 33.79], [0.4, 3.16, 33.27], [-0.66, 1.12, 31.22], [-1.69, 4.22, 31.27], [-2.81, 2.15, 31.15], [0.37, 2.99, 29.11], [-4.2, 8.39, 27.85]], "largest_force_eV_per_A": 0.031}, "notes_on_the_results": {"warnings": ["The crystals have begun to react or mix, and the values include that. These atoms have lost at least half of their shortest bonds to their own crystal, and are bonded to the other: 1 Ca of Ca₄As₂O (from O to F)."]}, "run_times": ["structure search with the learned potential PET-MAD and D3 (259 atoms): 444 s on 16 vCPUs (AMD EPYC).", "r²SCAN+rVV10 potentials and edges of a bulk crystal in our DFT code, 2 runs (7 atoms): 5 to 17 s each on 16 vCPUs (AMD EPYC, Intel Xeon).", "HSE06 band edges of a bulk crystal in our DFT code, 2 runs (7 atoms): 4 to 9 s each on 16 vCPUs (AMD EPYC, Intel Xeon).", "r²SCAN+rVV10 relaxation of a slab in our DFT code, 5 runs (84 to 259 atoms): 51 to 1,093 s each on 16 vCPUs (AMD EPYC).", "r²SCAN+rVV10 single point of a slab in our DFT code, 5 runs (84 to 259 atoms): 42 to 408 s each on 16 vCPUs (AMD EPYC, Intel Xeon)."]}